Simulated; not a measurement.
{"property": "ideal compressive strength", "host": "ZrN", "host_structure": "rock-salt", "load": "compression along [1 1 1]", "series": ["Ideal strengths of rock-salt ZrN", "The ideal strength of rock-salt crystals in compression along [1 1 1]"], "definition": "The crystal is shortened along [1 1 1], which is z, with its atoms and the other five stresses relaxed. The stress and strain along z count as positive in compression. The x axis is along [1 -1 0]. The ideal strength is the first peak of the true stress against the engineering strain, along a path that keeps the cell's periodicity and the symmetry that the load leaves. It is an upper bound for a crystal with no defects, and real ones usually fail far below it.", "method": "r²SCAN, PBEsol and RPBE each relaxed the crystal and followed its own path, in VASP 6.6.1 (a patched build), in a cell of 2 atoms with 5,832 k-points and Methfessel–Paxton smearing of 0.2 eV. All values are from plane waves to 600 eV and the PAW datasets Zr_sv_GW and N_GW_new. Stresses were corrected for the basis's Pulay stress. An optimiser of ours relaxed whatever the load's symmetry leaves free, until what was left should change the stress by about 1% or 0.02 GPa, though a point, even the peak, can be some 6% high where the crystal is about to give way. The highest point was then nudged, within that symmetry, and relaxed again more tightly. A fall of under 2% or 0.12 GPa isn't counted as a peak. The peak is the highest calculated point, so its strain can be off by half a step, and its stress can be about 2% low. The runs had no spin, and at the highest stress a start from parallel moments found no lower state. r²SCAN's path was tested near its highest stress, and further back if it was unstable there. The test took the phonons by finite displacements (Phonopy), at the 16 wavevectors of a supercell of 32 atoms with 224 k-points, and long waves in every direction from the elastic constants under that stress. It misses instabilities at other wavevectors, and any that has healed by that strain. Wavevectors are in the conventional cell's reciprocal vectors. There is no spin–orbit coupling, zero-point motion or temperature.", "known_errors": "Values of this sort haven't been checked against measurements. In a sample of cases, a finer k-mesh with less smearing moved most peaks by under 1%, but several metals' by up to 7%. Where a curve pauses, the mesh can also decide whether that pause counts as the first peak, and so change the value severalfold. Single points in a second code, our DFT code, on the same structures gave most peak stresses within 2%, and all over 1 GPa within 6%. A metal's first slope is less certain than its peak. ", "peak_stress_GPa": {"r2SCAN": 55.3, "PBEsol": 53.9, "RPBE": 52.1}, "agreement": "The methods span 3.2 GPa, or 6% of their mean size.", "strain_at_the_peak_percent": {"r2SCAN": 20.0, "PBEsol": 20.0, "RPBE": 20.0}, "how_the_path_ends": {"r2SCAN, PBEsol and RPBE": "The stress passes through a smooth peak."}, "earlier_instability": "In r²SCAN no tested phonon or long wave is clearly unstable at a strain of 18.0%, where the stress is 99% of its highest.", "peak_stress_over_modulus_under_this_load_r2SCAN": 0.169, "unstrained_crystal": {"space_group": "Fm-3m (225)", "conventional_cell_to_which_the_indices_refer": {"r2SCAN": {"a_ang": 4.586}, "PBEsol": {"a_ang": 4.553}, "RPBE": {"a_ang": 4.619}}, "modulus_under_this_load_from_the_elastic_constants_r2SCAN_GPa": 327, "the_same_from_a_parabola_through_the_path's_first_three_points_r2SCAN_GPa": 326, "structure_r2SCAN": {"cell_ang": [[-1.621, -0.936, 2.648], [1.621, -0.936, 2.648], [0.0, 1.872, 2.648]], "atoms_ang": ["Zr 0.000 0.000 0.000", "N 0.000 0.000 3.972"]}}, "path_r2SCAN": {"columns": ["strain_percent", "stress_GPa", "energy_meV_per_atom", "volume_change_percent", "strain_along_x_percent", "strain_along_y_percent", "the_Zr–N_bond_that_stretches_most_ang"], "rows": ["0.0 | 0.0 | 0.0 | 0.0 | 0.0 | 0.0 | 2.293", "0.8 | 2.61 | 0.8 | -0.3 | 0.2 | 0.2 | 2.291", "2.0 | 6.55 | 5.0 | -0.8 | 0.6 | 0.6 | 2.287", "4.0 | 13.3 | 20.2 | -1.6 | 1.2 | 1.2 | 2.282", "6.0 | 20.7 | 46.7 | -2.5 | 1.8 | 1.8 | 2.277", "8.0 | 28.1 | 85.0 | -3.4 | 2.4 | 2.4 | 2.272", "10.0 | 35.0 | 135.1 | -4.2 | 3.2 | 3.2 | 2.269", "12.0 | 41.2 | 196.6 | -5.0 | 3.9 | 3.9 | 2.268", "14.0 | 46.8 | 268.7 | -5.7 | 4.7 | 4.7 | 2.267", "16.0 | 51.7 | 350.9 | -6.4 | 5.6 | 5.6 | 2.268", "18.0 | 54.8 | 441.1 | -6.9 | 6.5 | 6.5 | 2.271", "20.0 | 55.3 | 536.1 | -7.2 | 7.7 | 7.7 | 2.277", "22.0 | 53.4 | 632.2 | -7.4 | 8.9 | 8.9 | 2.286"]}, "tests_of_stability_r2SCAN": {"columns": ["strain_percent", "lowest_phonon", "stiffness_of_the_softest_long_wave_GPa"], "rows": ["18.0 | 3.07 THz at q = (0, 0.5, -0.5) | 50.1"]}, "path_PBEsol_strain_percent_and_stress_GPa": "0.0 -0.01; 0.8 2.56; 2.0 6.41; 4.0 13.0; 6.0 20.1; 8.0 27.4; 10.0 34.2; 12.0 40.2; 14.0 45.7; 16.0 50.6; 18.0 53.5; 20.0 53.9; 22.0 52.1", "path_RPBE_strain_percent_and_stress_GPa": "0.0 0.0; 0.8 2.38; 2.0 6.02; 4.0 12.3; 6.0 19.1; 8.0 26.1; 10.0 32.5; 12.0 38.4; 14.0 43.8; 16.0 48.5; 18.0 51.5; 20.0 52.1; 22.0 50.5", "at_the_highest_stress_r2SCAN": {"space_group": "R-3m (166)", "stresses_xx_yy_zz_yz_xz_xy_GPa_tension_positive": [-0.03, -0.03, -55.3, 0.0, 0.0, 0.0], "bonds_in_the_cell_with_their_lengths_unstrained_and_here_ang": ["6 Zr–N: 2.29 to 2.28"], "structure": {"cell_ang": [[-1.746, -1.008, 2.118], [1.746, -1.008, 2.118], [0.0, 2.016, 2.118]], "atoms_ang": ["Zr 0.000 0.000 0.000", "N 0.000 0.000 3.177"]}}, "run_times": ["r²SCAN relaxation of the crystal, in VASP (2 atoms): 193 s on 16 vCPUs (AMD EPYC).", "r²SCAN relaxations along the path, in VASP (2 atoms): 472 s on 16 vCPUs (AMD EPYC).", "r²SCAN single point at the peak, and a trial of moments, in VASP (2 atoms): 85 s on 16 vCPUs (AMD EPYC).", "r²SCAN phonons and stiffness of the unstrained crystal, in VASP (32 atoms): 1,596 s on 32 vCPUs (AMD EPYC).", "r²SCAN phonons and stiffness of the strained crystal, in VASP (32 atoms): 3,016 s on 32 vCPUs (AMD EPYC).", "PBEsol relaxation of the crystal, in VASP (2 atoms): 30 s on 16 vCPUs (AMD EPYC).", "PBEsol relaxations along the path, in VASP (2 atoms): 299 s on 16 vCPUs (Intel Xeon).", "RPBE relaxation of the crystal, in VASP (2 atoms): 33 s on 16 vCPUs (AMD EPYC).", "RPBE relaxations along the path, in VASP (2 atoms): 400 s on 16 vCPUs (AMD EPYC)."]}